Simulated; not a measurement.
{"formula": "Hf3Nb2Sn3", "space_group": "P6_3/mcm", "property": "Bader charges", "method": {"name": "r²SCAN, with Bader's analysis of the density", "program": "our DFT code", "known_error": "In our tests on over 100 crystals, our DFT code's and VASP's mean charges of an element differed by 0.01 e in the median, and by about 0.3 e at most, in perchlorates, where our DFT code's match a calculation with all the electrons."}, "notes": ["A Bader charge is not an oxidation state: in a salt it's usually smaller, and in an alloy it also counts how the atoms share the space.", "Our own script averages the atoms' charges, and gives any maximum of the density on a bond between two like atoms of a non-metal or metalloid to those atoms.", "Electrons between the atoms, as in an electride, count as an atom's unless the density has a maximum there.", "The values leave out spin–orbit coupling."], "structure": {"cell": {"a": 8.31, "c": 5.573}, "sites": [["Hf", "6g", 0.2448, 0, 0.25], ["Nb", "4d", "1/3", "2/3", 0], ["Sn", "6g", 0.6043, 0, 0.25]], "relaxed_in": "r²SCAN", "starting_structure": "a guess, made by putting other elements into another crystal's structure, and relaxing or resizing it with learned potentials"}, "values": {"mean_charges_e": {"Hf": 1.11, "Nb": 0.51, "Sn": -1.45}, "mean_basin_volumes_Å3": {"Hf": 18.4, "Nb": 17.0, "Sn": 25.8}}, "ground_state": {"method": "r²SCAN", "program": "our DFT code", "energy_above_hull_meV_per_atom": 0, "magnetic_order": "none"}, "run_times": {"this_property": ["Our DFT code, r²SCAN single point with Bader charges (16 atoms, 324 k-points): 79 s on 4 vCPUs (Intel Xeon)."]}}